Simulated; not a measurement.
{"series": "Pairs of a vacancy of Hf with a defect on a site of Hf in zircon-type HfSiO4, at the charge -2", "what_changes": "the partner", "about": "These values are gathered from the members' own records, and the series may have further members that aren't given here. A pair of members is compared in the methods that have both. The methods disagree on it if two put it in opposite orders, each by more than any stated margin, and it's otherwise too close to tell if one is within that margin. Signs are counted likewise. A percentage is null where the mean size is within the margin. Agreement between methods doesn't show that they're right.", "quantities": [{"quantity": "the relaxation volume with the Fermi level tied to the valence band's edge, in Å³", "methods_and_checks": ["Plane-wave PAW DFT, from supercells' stresses, with each method on its own lattice. Against measurements, and as a share of their mean size, HSE06 missed the volumes of 12 dopants in Si, Ge, GaAs and diamond by 20% on average, the pressure shifts of 16 levels in Si, Ge, GaAs and InP by 19%, and the traceless dipoles of 6 defects in Si and diamond by 26%, with every clear sign right. Most of those levels' shifts are largely the band's own. No other host was checked, and so no oxide or nitride."], "members": [{"member": "Si on a site of Hf", "HSE06": 9.5, "DD-r²SCAN": 7.5, "r²SCAN": 7.7}, {"member": "Ti on a site of Hf", "HSE06": 1.7, "DD-r²SCAN": -0.2, "r²SCAN": 0.4}], "agreement": {"margin": 0.7, "all methods": {"on_each_member's_sign": {"agree": 1, "disagree": 0, "too_close_to_tell": 1}, "on_each_pair's_order": {"agree": 1, "disagree": 0}}, "DD-r²SCAN against HSE06": {"on_each_member's_sign": {"agree": 1, "disagree": 0, "too_close_to_tell": 1}, "on_each_pair's_order": {"agree": 1, "disagree": 0}, "mean_difference": -1.95, "mean_absolute_difference_as_percent_of_the_mean_size": 34.8, "mean_absolute_difference_in_changes_between_members_as_percent_of_their_mean_size": 1.3}, "r²SCAN against HSE06": {"on_each_member's_sign": {"agree": 1, "disagree": 0, "too_close_to_tell": 1}, "on_each_pair's_order": {"agree": 1, "disagree": 0}, "mean_difference": -1.55, "mean_absolute_difference_as_percent_of_the_mean_size": 27.7, "mean_absolute_difference_in_changes_between_members_as_percent_of_their_mean_size": 6.4}}}]}